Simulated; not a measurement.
{"material": "F-43m TmNiSb(110) on P6₃/mmc BN(0001)", "family": "junctions of semiconductors and insulators", "design": {"substrate": "BN", "film": "TmNiSb", "fit": 1}, "method": "One abrupt interface between two stoichiometric slabs in vacuum, at 0 K, with the film strained to the substrate. Indices are on the axes of each space group's standard setting. Each crystal was relaxed beforehand in r²SCAN+rVV10 in VASP. The learned potential PET-MAD ranked its faces and endings, and with D3 chose the arrangement, and but for magnetic metals and some other magnets set the film's thinning and inner displacements and each slab's far face, which DFT holds as they are. r²SCAN+rVV10 in our DFT code (PAW, 480 eV, dipole correction) relaxed up to 6 Å on each side of the interface, and the same atoms of each slab alone, for up to three pairs of endings. The values are those of the pair with the highest work of separation less the cost of its two cuts, which is the potential's less what the bare slabs gain in DFT. Band edges are those of the unstrained bulk crystals in HSE06, plus any spin–orbit shift from r²SCAN in VASP, lined up by the atoms' potentials in each slab's middle, and followed to the interface along any field there.", "check_against_measurements": {"summary": "The valence offsets were compared with published measurements on 103 pairs, whatever face was measured, and the conduction offsets on 40, many of them derived from measured gaps. They were 0.91 and 0.93 eV off (root mean square). Half of the valence offsets were within 0.38 eV, but 19 missed by over 1 eV, and the worst by 3.9 eV. Sorted afterwards, those with a face that is said to be made neutral by a partly filled plane, or with a warning of a field, did no better than predicting no change, and those with a gap of over 6 eV were about 1.2 eV off. The work and the dipole are unchecked. About a fifth of the library was added after this comparison: most of its magnets, ordered alloys and semimetals, every crystal of over 24 atoms, and those with Pr, Nd or a noble gas.", "properties": {"valence offset": {"bar": "missed, with a mean error in a change of 0.92 eV, against a bar of 0.35 and 1.76 for predicting no change", "least_change_taken_as_resolved": "0.95 eV"}, "conduction offset": {"bar": "missed, with a mean error in a change of 0.70 eV, against a bar of 0.35 and 1.42 for predicting no change", "least_change_taken_as_resolved": "0.95 eV"}}}, "known_limit": "Where our DFT code holds a lanthanide's 4f shell in the core, it uses pslibrary's PAW files with an added f projector. That projector was set by agreement with VASP, so a repeat in VASP isn't wholly independent.", "warnings": ["The 4f electrons of Tm are held in the core, as for a trivalent atom, by pslibrary's PAW files with an added f projector that was set by agreement with VASP.", "Nothing tests how far the two crystals would react in time, or whether this interface could be grown. Other faces, endings or oxygen contents can give very different values."], "substrate": {"formula": "BN", "space_group": "P6_3/mmc", "lattice_lengths_A": [2.502, 2.502, 6.471], "face": "(0001)", "cells_in_the_ending": 1, "outer_planes_before_relaxing": "BN, BN at 3.2 Å", "on_the_relaxed_bare_face": "each element's outermost atom lies at a depth of 0.0 Å for B and 0.0 Å for N", "hse06_gap_eV": 5.52, "r2scan_rvv10_gap_without_spin_orbit_coupling_eV": 4.72, "spin_orbit_coupling_included": false, "bare_ionisation_energy_eV": 6.59, "bare_electron_affinity_eV": 1.07}, "film": {"formula": "TmNiSb", "space_group": "F-43m", "lattice_lengths_A": [6.233, 6.233, 6.233], "face": "(110)", "cells_in_the_ending": 1, "outer_planes_before_relaxing": "TmNiSb, TmNiSb at 2.2 Å", "on_the_relaxed_bare_face": "each element's outermost atom lies at a depth of 0.0 Å for Sb, 0.1 Å for Tm and 0.3 Å for Ni", "note": "The lattice lengths are the unstrained crystal's, and the bare levels the strained film's.", "hse06_gap_eV": 0.38, "r2scan_rvv10_gap_without_spin_orbit_coupling_eV": 0.36, "spin_orbit_coupling_included": true, "bare_ionisation_energy_eV": 3.89, "bare_electron_affinity_eV": 3.5}, "fit": "2 cells of TmNiSb(110) on 10 of BN(0001), with [1-10] along [1-100], in 54.2 Å² and 180 atoms; the film is strained by +0.4% and −1.7% in the plane and +0.7% along its normal", "values": {"valence_offset_eV": 3.59, "conduction_offset_eV": -1.54, "work_of_separation_J_per_m2": 0.4, "shortest_distance_across_A": 2.99, "interface_dipole_eV": 0.89, "alignment": "straddling (type I), with the lower conduction edge in TmNiSb and the higher valence edge in TmNiSb"}, "standard_errors": {}, "definitions": {"valence_offset_eV": "The film's valence edge less the substrate's.", "conduction_offset_eV": "The film's conduction edge less the substrate's.", "work_of_separation_J_per_m2": "The energy to part the interface into two relaxed slabs, with the film still strained.", "shortest_distance_across_A": "The shortest distance between an atom of the substrate and one of the film.", "interface_dipole_eV": "How far joining raises the film's levels against the substrate's, from where a common vacuum level puts them."}, "search": ["the learned potential PET-MAD, with D3's dispersion, relaxed 32 placings, and has a work of separation of 0.34 J/m² for this one", "BN ends, before relaxing and in one cell of its face, in BN, BN at 3.2 Å", "TmNiSb ends, before relaxing and in one cell of its face, in TmNiSb, TmNiSb at 2.2 Å", "the potential has no spin, and was given Y in place of Tm"], "other_endings": [], "bonding": "shortest distance across 2.99 Å (Tm–N, the film's atom first); contacts within 1.17 times their covalent radii and 0.7 Å of both atoms' shortest: Tm–N 1.8 per nm² at 2.99 Å", "structure": {"cell_A": [[0.0, 4.334, 0.0], [-12.511, 0.0, 0.0], [0.0, 0.0, 53.76]], "symbols": "B N B N B N B N B N B N B N B N B N B N B N B N B N B N B N B N B N B N B N B N B N B N B N B N B N B N B N B N B N B N B N B N B N B N B N B N B N B N B N B N B N B N B N B N B N B N B N B N B N B N B N B N B N B N B N B N B N B N B N B N Tm Ni Sb Tm Ni Sb Tm Ni Sb Tm Ni Sb Tm Ni Sb Tm Ni Sb Tm Ni Sb Tm Ni Sb Tm Ni Sb Tm Ni Sb Tm Ni Sb Tm Ni Sb Tm Ni Sb Tm Ni Sb Tm Ni Sb Tm Ni Sb Tm Ni Sb Tm Ni Sb Tm Ni Sb Tm Ni Sb", "substrate_atoms": 120, "positions_from_the_learned_potential_A": [[-9.99, 1.44, 6.79], [-8.74, 0.72, 6.79], [-8.77, 0.71, 10.11], [-10.02, 1.44, 10.11], [-10.01, 1.44, 13.48], [-8.76, 0.72, 13.48], [-8.76, 0.72, 16.71], [-10.01, 1.44, 16.71], [-10.01, 1.45, 20.08], [-8.76, 0.72, 20.06], [-8.77, 0.71, 23.36], [-10.02, 1.44, 23.5], [-11.24, 3.61, 6.79], [-9.99, 2.89, 6.79], [-10.02, 2.88, 10.11], [-11.27, 3.6, 10.11], [-11.26, 3.61, 13.48], [-10.01, 2.89, 13.48], [-10.01, 2.89, 16.71], [-11.26, 3.61, 16.71], [-11.26, 3.61, 20.09], [-10.01, 2.89, 20.08], [-10.01, 2.89, 23.51], [-11.28, 3.61, 23.71], [-7.49, 1.44, 6.79], [-6.24, 0.72, 6.79], [-6.27, 0.71, 10.11], [-7.52, 1.44, 10.11], [-7.51, 1.44, 13.48], [-6.26, 0.72, 13.48], [-6.26, 0.72, 16.71], [-7.51, 1.44, 16.71], [-7.51, 1.45, 20.05], [-6.26, 0.72, 20.05], [-6.28, 0.72, 23.26], [-7.53, 1.44, 23.27], [-8.74, 3.61, 6.79], [-7.49, 2.89, 6.79], [-7.52, 2.88, 10.11], [-8.77, 3.6, 10.11], [-8.76, 3.61, 13.48], [-7.51, 2.89, 13.48], [-7.51, 2.89, 16.71], [-8.76, 3.61, 16.71], [-8.76, 3.61, 20.06], [-7.51, 2.89, 20.05], [-7.53, 2.88, 23.28], [-8.78, 3.61, 23.29], [-4.99, 1.44, 6.79], [-3.74, 0.72, 6.79], [-3.76, 0.71, 10.11], [-5.01, 1.44, 10.11], [-5.0, 1.44, 13.48], [-3.75, 0.72, 13.48], [-3.75, 0.72, 16.71], [-5.0, 1.44, 16.71], [-5.01, 1.45, 20.04], [-3.76, 0.72, 20.05], [-3.76, 0.72, 23.26], [-5.02, 1.44, 23.25], [-6.24, 3.61, 6.79], [-4.99, 2.89, 6.79], [-5.01, 2.88, 10.11], [-6.27, 3.6, 10.11], [-6.26, 3.61, 13.48], [-5.0, 2.89, 13.48], [-5.0, 2.89, 16.71], [-6.26, 3.61, 16.71], [-6.26, 3.61, 20.05], [-5.01, 2.89, 20.05], [-5.02, 2.89, 23.24], [-6.27, 3.61, 23.28], [-2.49, 1.44, 6.79], [-1.23, 0.72, 6.79], [-1.26, 0.71, 10.11], [-2.51, 1.44, 10.11], [-2.5, 1.44, 13.48], [-1.25, 0.72, 13.48], [-1.25, 0.72, 16.71], [-2.5, 1.44, 16.71], [-2.5, 1.45, 20.05], [-1.25, 0.72, 20.07], [-1.27, 0.71, 23.35], [-2.51, 1.44, 23.27], [-3.74, 3.61, 6.79], [-2.49, 2.89, 6.79], [-2.51, 2.88, 10.11], [-3.76, 3.6, 10.11], [-3.75, 3.61, 13.48], [-2.5, 2.89, 13.48], [-2.5, 2.89, 16.71], [-3.75, 3.61, 16.71], [-3.76, 3.61, 20.05], [-2.5, 2.89, 20.05], [-2.51, 2.88, 23.29], [-3.77, 3.61, 23.26], [-12.49, 1.44, 6.79], [-11.24, 0.72, 6.79], [-11.27, 0.71, 10.11], [-0.01, 1.44, 10.11], [0.0, 1.44, 13.48], [-11.26, 0.72, 13.48], [-11.26, 0.72, 16.71], [0.0, 1.44, 16.71], [-0.0, 1.45, 20.08], [-11.26, 0.72, 20.1], [-11.28, 0.72, 23.56], [-0.02, 1.44, 23.47], [-1.23, 3.61, 6.79], [-12.49, 2.89, 6.79], [-0.01, 2.88, 10.11], [-1.26, 3.6, 10.11], [-1.25, 3.61, 13.48], [0.0, 2.89, 13.48], [0.0, 2.89, 16.71], [-1.25, 3.61, 16.71], [-1.25, 3.61, 20.07], [-0.0, 2.89, 20.09], [-0.03, 2.88, 23.5], [-1.26, 3.6, 23.32], [-1.93, 1.35, 46.92], [-3.61, 3.51, 46.7], [-11.32, 1.34, 46.97], [-5.11, 3.51, 44.63], [-0.46, 1.34, 44.63], [-1.98, 3.51, 44.65], [-1.99, 1.35, 42.37], [-3.56, 3.51, 42.37], [-5.12, 1.34, 42.37], [-5.11, 3.51, 40.15], [-0.44, 1.35, 40.15], [-2.0, 3.51, 40.15], [-1.99, 1.35, 37.93], [-3.56, 3.51, 37.93], [-5.12, 1.34, 37.93], [-5.11, 3.51, 35.71], [-0.44, 1.35, 35.71], [-2.0, 3.51, 35.71], [-1.99, 1.35, 33.49], [-3.56, 3.51, 33.49], [-5.12, 1.34, 33.49], [-5.11, 3.51, 31.23], [-0.44, 1.35, 31.25], [-2.0, 3.51, 31.24], [-1.97, 1.35, 28.99], [-3.59, 3.51, 28.97], [-5.1, 1.34, 28.95], [-5.05, 3.49, 26.66], [-0.46, 1.36, 26.9], [-1.93, 3.52, 26.67], [-8.19, 1.35, 46.92], [-9.87, 3.51, 46.7], [-5.06, 1.34, 46.97], [-11.37, 3.51, 44.63], [-6.72, 1.34, 44.63], [-8.24, 3.51, 44.65], [-8.24, 1.35, 42.37], [-9.82, 3.51, 42.37], [-11.38, 1.34, 42.37], [-11.37, 3.51, 40.15], [-6.69, 1.35, 40.15], [-8.25, 3.51, 40.15], [-8.24, 1.35, 37.93], [-9.82, 3.51, 37.93], [-11.38, 1.34, 37.93], [-11.37, 3.51, 35.71], [-6.69, 1.35, 35.71], [-8.25, 3.51, 35.71], [-8.24, 1.35, 33.49], [-9.82, 3.51, 33.49], [-11.38, 1.34, 33.49], [-11.37, 3.51, 31.22], [-6.69, 1.34, 31.25], [-8.26, 3.51, 31.25], [-8.23, 1.34, 29.0], [-9.84, 3.51, 28.97], [-11.35, 1.35, 28.93], [-11.3, 3.53, 26.62], [-6.72, 1.33, 26.92], [-8.2, 3.5, 26.69]], "relaxed_positions_A": [[-9.99, 1.44, 6.79], [-8.74, 0.72, 6.79], [-8.77, 0.71, 10.11], [-10.02, 1.44, 10.11], [-10.01, 1.44, 13.48], [-8.76, 0.72, 13.48], [-8.76, 0.72, 16.71], [-10.01, 1.44, 16.71], [-10.02, 1.44, 20.04], [-8.77, 0.72, 20.02], [-8.79, 0.72, 23.34], [-10.04, 1.44, 23.46], [-11.24, 3.61, 6.79], [-9.99, 2.89, 6.79], [-10.02, 2.88, 10.11], [-11.27, 3.6, 10.11], [-11.26, 3.61, 13.48], [-10.01, 2.89, 13.48], [-10.01, 2.89, 16.71], [-11.26, 3.61, 16.71], [-11.27, 3.61, 20.05], [-10.02, 2.89, 20.04], [-10.03, 2.89, 23.47], [-11.29, 3.61, 23.65], [-7.49, 1.44, 6.79], [-6.24, 0.72, 6.79], [-6.27, 0.71, 10.11], [-7.52, 1.44, 10.11], [-7.51, 1.44, 13.48], [-6.26, 0.72, 13.48], [-6.26, 0.72, 16.71], [-7.51, 1.44, 16.71], [-7.52, 1.44, 20.01], [-6.27, 0.72, 20.0], [-6.29, 0.72, 23.26], [-7.54, 1.44, 23.26], [-8.74, 3.61, 6.79], [-7.49, 2.89, 6.79], [-7.52, 2.88, 10.11], [-8.77, 3.6, 10.11], [-8.76, 3.61, 13.48], [-7.51, 2.89, 13.48], [-7.51, 2.89, 16.71], [-8.76, 3.61, 16.71], [-8.77, 3.61, 20.03], [-7.52, 2.89, 20.01], [-7.55, 2.89, 23.27], [-8.8, 3.61, 23.27], [-4.99, 1.44, 6.79], [-3.74, 0.72, 6.79], [-3.76, 0.71, 10.11], [-5.01, 1.44, 10.11], [-5.0, 1.44, 13.48], [-3.75, 0.72, 13.48], [-3.75, 0.72, 16.71], [-5.0, 1.44, 16.71], [-5.02, 1.44, 19.99], [-3.76, 0.72, 20.0], [-3.78, 0.72, 23.26], [-5.04, 1.44, 23.26], [-6.24, 3.61, 6.79], [-4.99, 2.89, 6.79], [-5.01, 2.88, 10.11], [-6.27, 3.6, 10.11], [-6.26, 3.61, 13.48], [-5.0, 2.89, 13.48], [-5.0, 2.89, 16.71], [-6.26, 3.61, 16.71], [-6.27, 3.61, 20.0], [-5.01, 2.89, 20.0], [-5.04, 2.89, 23.24], [-6.29, 3.61, 23.27], [-2.49, 1.44, 6.79], [-1.23, 0.72, 6.79], [-1.26, 0.71, 10.11], [-2.51, 1.44, 10.11], [-2.5, 1.44, 13.48], [-1.25, 0.72, 13.48], [-1.25, 0.72, 16.71], [-2.5, 1.44, 16.71], [-2.51, 1.44, 20.02], [-1.26, 0.72, 20.03], [-1.28, 0.72, 23.37], [-2.53, 1.45, 23.28], [-3.74, 3.61, 6.79], [-2.49, 2.89, 6.79], [-2.51, 2.88, 10.11], [-3.76, 3.6, 10.11], [-3.75, 3.61, 13.48], [-2.5, 2.89, 13.48], [-2.5, 2.89, 16.71], [-3.75, 3.61, 16.71], [-3.76, 3.61, 20.0], [-2.51, 2.89, 20.01], [-2.53, 2.89, 23.3], [-3.79, 3.61, 23.25], [-12.49, 1.44, 6.79], [-11.24, 0.72, 6.79], [-11.27, 0.71, 10.11], [-0.01, 1.44, 10.11], [0.0, 1.44, 13.48], [-11.26, 0.72, 13.48], [-11.26, 0.72, 16.71], [0.0, 1.44, 16.71], [-0.01, 1.44, 20.05], [-11.27, 0.72, 20.06], [-11.29, 0.73, 23.54], [-0.03, 1.44, 23.47], [-1.23, 3.61, 6.79], [-12.49, 2.89, 6.79], [-0.01, 2.88, 10.11], [-1.26, 3.6, 10.11], [-1.25, 3.61, 13.48], [0.0, 2.89, 13.48], [0.0, 2.89, 16.71], [-1.25, 3.61, 16.71], [-1.26, 3.61, 20.04], [-0.01, 2.89, 20.05], [-0.04, 2.89, 23.48], [-1.27, 3.61, 23.31], [-1.92, 1.35, 46.78], [-3.6, 3.51, 46.56], [-11.3, 1.34, 46.83], [-5.1, 3.51, 44.48], [-0.45, 1.34, 44.48], [-1.97, 3.51, 44.5], [-1.97, 1.35, 42.22], [-3.55, 3.51, 42.22], [-5.11, 1.34, 42.22], [-5.1, 3.51, 40.0], [-0.42, 1.35, 40.0], [-1.98, 3.51, 40.0], [-1.97, 1.35, 37.78], [-3.55, 3.51, 37.78], [-5.11, 1.34, 37.78], [-5.1, 3.51, 35.56], [-0.42, 1.35, 35.56], [-1.98, 3.51, 35.56], [-1.97, 1.35, 33.34], [-3.55, 3.51, 33.34], [-5.11, 1.34, 33.34], [-5.11, 3.51, 31.13], [-0.41, 1.34, 31.14], [-1.99, 3.51, 31.14], [-1.97, 1.35, 28.92], [-3.6, 3.51, 28.93], [-5.08, 1.34, 28.91], [-5.09, 3.51, 26.7], [-0.44, 1.35, 26.88], [-1.97, 3.51, 26.68], [-8.17, 1.35, 46.78], [-9.85, 3.51, 46.56], [-5.05, 1.34, 46.83], [-11.35, 3.51, 44.48], [-6.7, 1.34, 44.48], [-8.22, 3.51, 44.5], [-8.23, 1.35, 42.22], [-9.8, 3.51, 42.22], [-11.37, 1.34, 42.22], [-11.35, 3.51, 40.0], [-6.68, 1.35, 40.0], [-8.24, 3.51, 40.0], [-8.23, 1.35, 37.78], [-9.8, 3.51, 37.78], [-11.37, 1.34, 37.78], [-11.35, 3.51, 35.56], [-6.68, 1.35, 35.56], [-8.24, 3.51, 35.56], [-8.23, 1.35, 33.34], [-9.8, 3.51, 33.34], [-11.37, 1.34, 33.34], [-11.37, 3.51, 31.12], [-6.67, 1.34, 31.15], [-8.25, 3.51, 31.14], [-8.23, 1.34, 28.93], [-9.86, 3.51, 28.92], [-11.34, 1.35, 28.88], [-11.34, 3.51, 26.64], [-6.69, 1.34, 26.92], [-8.21, 3.51, 26.7]], "largest_force_eV_per_A": 0.071}, "run_times": ["structure search with the learned potential PET-MAD and D3 (180 atoms): 504 s on 16 vCPUs (AMD EPYC).", "r²SCAN+rVV10 potentials and edges of a bulk crystal in our DFT code, 2 runs (3 to 4 atoms): 3 to 7 s each on 16 vCPUs (AMD EPYC).", "HSE06 band edges of a bulk crystal in our DFT code (4 atoms): 4 s on 16 vCPUs (AMD EPYC).", "HSE06 band edges of a bulk crystal in our DFT code (3 atoms): 15 s on 16 vCPUs (AMD EPYC).", "r²SCAN+rVV10 relaxation of a slab in our DFT code, 3 runs (60 to 180 atoms): 41 to 745 s each on 16 vCPUs (Intel Xeon).", "r²SCAN+rVV10 single point of a slab in our DFT code, 3 runs (60 to 180 atoms): 31 to 202 s each on 16 vCPUs (Intel Xeon)."]}